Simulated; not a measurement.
{"material": "I4/mmm TiGa₃(001) on I-4 Cu₂ZnGeTe₄(001)", "family": "metals on semiconductors and insulators", "design": {"substrate": "Cu2ZnGeTe4", "film": "TiGa3", "fit": 1}, "method": "One abrupt interface between two stoichiometric slabs in vacuum, at 0 K, with the film strained to the substrate. Indices are on the axes of each space group's standard setting. Each crystal was relaxed beforehand in r²SCAN+rVV10 in VASP. The learned potential PET-MAD ranked its faces and endings, and with D3 chose the arrangement, and but for magnetic metals and some other magnets set the film's thinning and inner displacements and each slab's far face, which DFT holds as they are. r²SCAN+rVV10 in our DFT code (PAW, 480 eV, dipole correction) relaxed up to 6 Å on each side of the interface, and the same atoms of each slab alone, for up to three pairs of endings. The values are those of the pair with the highest work of separation less the cost of its two cuts, which is the potential's less what the bare slabs gain in DFT. Band edges are those of the unstrained bulk crystals in HSE06, plus any spin–orbit shift from r²SCAN in VASP, lined up by the atoms' potentials in each slab's middle, and followed to the interface along any field there.", "check_against_measurements": {"summary": "The barriers were compared with published measurements on 249 pairs, whatever face was measured and with a pair's two barriers related by its measured gap, and were 0.45 eV off for electrons and 0.53 for holes (root mean square), with the largest misses on wide gaps. Their differences between two substrates under one metal beat predicting none, though for electrons only narrowly without the gaps of over 5 eV, but those between two metals on one substrate didn't: they were 0.44 eV off against 0.38, though 70% of those measured at 0.2 eV or more had the right sign. The works were compared with those of 62 pairs, mostly from liquid drops on ceramics or glass and then raised by 28% (the median by which the solid metals' calculated surface energies exceed their liquids' measured surface tensions), and were 0.76 J/m² too high on average, most of all on nitrides, SiC and diamond, and their differences were worse than predicting none (1.04 against 0.54 J/m²). The dipole is unchecked. Where two metals' barriers were calculated to differ by 0.65 eV or more, the measured difference was typically a third of that, so a ranking of metals is the calculation's, and may not hold in real contacts. The 25 electron barriers that were calculated at 0.6 eV or less, with 1.5 eV or more for holes, were 0.5 eV too low on average. About a fifth of the library was added after this comparison: most of its magnets, ordered alloys and semimetals, every crystal of over 24 atoms, and those with Pr, Nd or a noble gas. Eleven electron barriers with those metals, seven of them Cr's, were then 0.77 eV off, or 0.43 without Cr on BN, which was 2.2 eV too low. Three more were stopped unfinished.", "properties": {"electron barrier": {"bar": "missed, with an error in a change of substrate of 0.63 eV, against a bar of 0.40 and 1.31 for predicting no change", "least_change_taken_as_resolved": "0.65 eV"}, "hole barrier": {"bar": "missed, with an error in a change of substrate of 0.80 eV, against a bar of 0.40 and 1.71 for predicting no change", "least_change_taken_as_resolved": "0.8 eV"}}, "failed": {"a barrier's change between two metals on one substrate": "an error of 0.44 eV, against a bar of 0.40 and 0.38 for predicting no change", "work of separation": "an error in a change of 1.04 J/m², against a bar of 0.45 and 0.54 for predicting no change"}}, "warnings": ["Spin–orbit coupling may close or invert Cu₂ZnGeTe₄'s gap, which these edges don't allow for, so they may be out by a few tenths of an eV.", "Nothing tests how far the two crystals would react in time, or whether this interface could be grown. Other faces, endings or oxygen contents can give very different values."], "caution": "Some of these results are doubtful; see the notes after them.", "substrate": {"formula": "Cu2ZnGeTe4", "space_group": "I-4", "lattice_lengths_A": [5.994, 5.994, 11.93], "face": "(001)", "cells_in_the_ending": 2, "outer_planes_before_relaxing": "CuGe, Te₄ at 1.5 Å, Cu₂Zn₂ at 3.0 Å", "on_the_relaxed_bare_face": "each element's outermost atom lies at a depth of 0.0 Å for Ge, 0.2 Å for Te, 0.4 Å for Cu and 1.7 Å for Zn", "hse06_gap_eV": 0.39, "r2scan_rvv10_gap_without_spin_orbit_coupling_eV": 0.04, "spin_orbit_coupling_included": true, "bare_ionisation_energy_eV": 5.48, "bare_electron_affinity_eV": 5.09}, "film": {"formula": "TiGa3", "space_group": "I4/mmm", "lattice_lengths_A": [3.751, 3.751, 8.709], "face": "(001)", "cells_in_the_ending": 1, "outer_planes_before_relaxing": "TiGa, Ga₂ at 2.2 Å", "on_the_relaxed_bare_face": "each element's outermost atom lies at a depth of 0.0 Å for Ga and 0.4 Å for Ti", "note": "The lattice lengths are the unstrained crystal's, and the bare levels the strained film's.", "bare_work_function_eV": 4.29}, "fit": "5 cells of TiGa₃(001) on 2 of Cu₂ZnGeTe₄(001), with [2-10] along [110], in 71.9 Å² and 124 atoms; the film is strained by +1.1% and +1.1% in the plane and −0.5% along its normal", "values": {"electron_barrier_eV": 0.04, "hole_barrier_eV": 0.35, "work_of_separation_J_per_m2": 1.72, "shortest_distance_across_A": 2.54, "interface_dipole_eV": -0.85}, "standard_errors": {"electron_barrier_eV": 0.2, "hole_barrier_eV": 0.2, "interface_dipole_eV": 0.2}, "definitions": {"electron_barrier_eV": "The substrate's conduction edge less the Fermi level.", "hole_barrier_eV": "The Fermi level less the substrate's valence edge.", "work_of_separation_J_per_m2": "The energy to part the interface into two relaxed slabs, with the film still strained.", "shortest_distance_across_A": "The shortest distance between an atom of the substrate and one of the film.", "interface_dipole_eV": "How far joining raises the film's levels against the substrate's, from where a common vacuum level puts them.", "standard_errors": "Rough allowances for tied endings, a field in a slab, charge in r²SCAN's bands or a semimetal's gap on the k-mesh. They aren't statistical, and leave out the method's own error."}, "search": ["the learned potential PET-MAD, with D3's dispersion, relaxed 32 placings of 2 pairs of endings, and has a work of separation of 2.10 J/m² for this one", "Cu₂ZnGeTe₄(001) is made neutral by a partly filled outer plane, and ends, before relaxing and in 2 cells of its face, in CuGe, Te₄ at 1.5 Å, Cu₂Zn₂ at 3.0 Å", "TiGa₃ ends, before relaxing and in one cell of its face, in TiGa, Ga₂ at 2.2 Å"], "other_endings": ["in the same DFT with TiGa₃ ending in Ga₂, TiGa at 2.2 Å, which ranks 0.55 J/m² behind: electron barrier 0.15 eV, hole barrier 0.24 eV, dipole −0.63 eV and work of separation 1.21 J/m², with a bare work function of 4.61 eV for TiGa₃ and Ga–Cu nearest across (its joined cell's furthest atom, of Cu, moved 1.23 Å; less sure, for charge in r²SCAN's own bands, a rearranged joined cell and a rearranged bare slab)"], "bonding": "shortest distance across 2.54 Å (Ti–Cu, the film's atom first); contacts within 1.17 times their covalent radii and 0.7 Å of both atoms' shortest: Ti–Cu 2.8 per nm² at 2.54–2.90 Å, Ga–Cu 2.8 per nm² at 2.58–2.79 Å, Ti–Ge 2.8 per nm² at 2.62–2.70 Å, Ga–Ge 1.4 per nm² at 2.64 Å, Ti–Te 7.0 per nm² at 2.75–2.99 Å, Ga–Te 2.8 per nm² at 3.02–3.04 Å", "structure": {"cell_A": [[5.994, 5.994, 0.0], [-5.994, 5.994, 0.0], [0.0, 0.0, 48.0]], "symbols": "Cu Ge Te Te Te Te Cu Zn Cu Zn Te Te Te Te Cu Ge Cu Ge Te Te Te Te Cu Zn Cu Zn Te Te Te Te Cu Ge Cu Ge Te Te Te Te Cu Zn Cu Zn Te Te Te Te Cu Ge Cu Ge Te Te Te Te Cu Zn Cu Zn Te Te Te Te Cu Ge Ga Ga Ti Ga Ga Ga Ti Ga Ga Ga Ti Ga Ga Ga Ti Ga Ga Ga Ti Ga Ga Ga Ti Ga Ga Ga Ti Ga Ga Ga Ti Ga Ga Ga Ti Ga Ga Ga Ti Ga Ga Ga Ti Ga Ga Ga Ti Ga Ga Ga Ti Ga Ga Ga Ti Ga Ga Ga Ti Ga", "substrate_atoms": 64, "positions_from_the_learned_potential_A": [[3.64, 6.53, 7.9], [1.37, 9.97, 6.78], [1.09, 2.09, 7.1], [-1.35, 10.32, 7.09], [1.43, 7.29, 6.89], [-1.07, 3.93, 7.11], [2.97, 3.02, 8.6], [0.06, 0.18, 8.59], [2.91, 8.94, 8.52], [-0.08, 5.89, 8.61], [-1.58, 1.62, 10.19], [1.46, 10.46, 10.06], [-1.52, 7.54, 10.06], [1.53, 4.44, 10.15], [0.0, 3.0, 11.63], [-3.0, 5.99, 11.63], [0.0, 8.99, 11.63], [3.0, 5.99, 11.63], [-1.43, 10.49, 13.14], [1.43, 1.49, 13.14], [-1.43, 4.5, 13.14], [1.43, 7.49, 13.14], [-0.0, 0.0, 14.61], [-3.0, 8.99, 14.61], [0.0, 5.99, 14.61], [-3.0, 3.0, 14.61], [1.49, 4.56, 16.09], [-1.49, 7.43, 16.09], [-4.5, 4.56, 16.09], [4.5, 7.43, 16.09], [3.0, 5.99, 17.59], [-0.0, 8.99, 17.59], [-3.0, 5.99, 17.59], [-0.0, 3.0, 17.59], [-4.43, 7.5, 19.1], [4.43, 4.49, 19.1], [1.56, 7.5, 19.1], [-1.56, 4.49, 19.1], [-3.0, 8.99, 20.58], [-0.0, 0.0, 20.58], [3.0, 8.99, 20.58], [0.0, 5.99, 20.58], [-1.5, 1.56, 22.05], [1.5, 10.42, 22.05], [-1.5, 7.56, 22.05], [1.5, 4.43, 22.05], [0.0, 3.0, 23.56], [-3.0, 5.99, 23.56], [0.0, 8.99, 23.56], [3.0, 5.99, 23.56], [-1.33, 10.57, 25.02], [1.44, 1.56, 25.14], [-1.5, 4.41, 25.09], [1.26, 7.33, 25.03], [0.02, 0.06, 26.67], [-2.85, 9.02, 26.44], [-0.06, 5.76, 26.7], [2.75, 8.95, 26.39], [1.89, 4.69, 28.17], [-0.9, 7.99, 27.84], [-4.2, 4.8, 28.15], [4.08, 7.21, 27.91], [-1.75, 5.76, 28.63], [-0.57, 3.57, 28.63], [1.99, 4.82, 41.22], [-0.41, 3.63, 41.22], [1.39, 3.02, 39.01], [0.2, 5.42, 39.1], [-0.4, 3.62, 36.92], [2.0, 4.82, 36.92], [0.2, 5.43, 34.76], [1.39, 3.02, 34.81], [1.99, 4.83, 32.64], [-0.39, 3.63, 32.68], [-1.03, 7.81, 30.54], [0.12, 5.49, 30.63], [-0.4, 9.62, 41.22], [-2.8, 8.42, 41.22], [-1.0, 7.81, 39.01], [3.79, 4.22, 39.1], [-2.8, 8.42, 36.92], [-0.4, 9.62, 36.92], [3.8, 4.21, 34.75], [-1.0, 7.82, 34.8], [-0.36, 9.61, 32.65], [-2.82, 8.39, 32.65], [2.68, 6.52, 30.38], [3.88, 4.17, 30.63], [0.8, 1.23, 41.22], [4.39, 6.02, 41.22], [0.19, 11.41, 39.01], [-1.0, 1.82, 39.1], [4.39, 6.02, 36.92], [0.8, 1.23, 36.92], [-1.01, 1.82, 34.76], [0.2, 11.41, 34.8], [0.8, 1.21, 32.65], [4.4, 6.02, 32.64], [-2.28, 4.22, 30.57], [-0.94, 1.79, 30.63], [-1.6, 6.02, 41.22], [-4.0, 4.83, 41.22], [-2.2, 4.22, 39.01], [-3.4, 6.62, 39.1], [-4.0, 4.82, 36.92], [-1.6, 6.02, 36.92], [-3.4, 6.62, 34.77], [-2.2, 4.22, 34.8], [-1.63, 6.02, 32.66], [-4.01, 4.84, 32.62], [1.37, 3.12, 30.55], [-3.44, 6.75, 30.35], [3.19, 8.42, 41.22], [0.79, 7.22, 41.22], [2.59, 6.61, 39.01], [1.4, 9.01, 39.1], [0.8, 7.22, 36.92], [3.2, 8.42, 36.92], [1.4, 9.01, 34.75], [2.6, 6.61, 34.81], [3.21, 8.4, 32.63], [0.8, 7.2, 32.65], [0.25, 11.36, 30.49], [1.38, 8.87, 30.53]], "relaxed_positions_A": [[3.64, 6.53, 7.9], [1.37, 9.97, 6.78], [1.09, 2.09, 7.1], [-1.35, 10.32, 7.09], [1.43, 7.29, 6.89], [-1.07, 3.93, 7.11], [2.97, 3.02, 8.6], [0.06, 0.18, 8.59], [2.91, 8.94, 8.52], [-0.08, 5.89, 8.61], [-1.58, 1.62, 10.19], [1.46, 10.46, 10.06], [-1.52, 7.54, 10.06], [1.53, 4.44, 10.15], [0.0, 3.0, 11.63], [-3.0, 5.99, 11.63], [0.0, 8.99, 11.63], [3.0, 5.99, 11.63], [-1.43, 10.49, 13.14], [1.43, 1.49, 13.14], [-1.43, 4.5, 13.14], [1.43, 7.49, 13.14], [0.0, 0.0, 14.61], [-3.0, 8.99, 14.61], [0.0, 5.99, 14.61], [-3.0, 3.0, 14.61], [1.49, 4.56, 16.09], [-1.49, 7.43, 16.09], [-4.5, 4.56, 16.09], [4.5, 7.43, 16.09], [3.0, 5.99, 17.59], [0.0, 8.99, 17.59], [-3.0, 5.99, 17.59], [0.0, 3.0, 17.59], [-4.43, 7.5, 19.1], [4.43, 4.49, 19.1], [1.56, 7.5, 19.1], [-1.56, 4.49, 19.1], [-3.0, 8.99, 20.58], [0.0, 0.0, 20.58], [3.0, 8.99, 20.58], [0.0, 5.99, 20.58], [-1.5, 1.56, 22.05], [1.5, 10.42, 22.05], [-1.5, 7.56, 22.05], [1.5, 4.43, 22.05], [0.0, 3.0, 23.56], [-3.0, 5.99, 23.56], [0.0, 8.99, 23.56], [3.0, 5.99, 23.56], [-1.36, 10.53, 25.02], [1.43, 1.55, 25.11], [-1.54, 4.37, 25.09], [1.24, 7.3, 25.05], [-0.01, 0.06, 26.59], [-2.86, 8.96, 26.49], [-0.09, 5.69, 26.74], [2.66, 8.95, 26.45], [1.9, 4.67, 28.19], [-0.87, 7.96, 27.83], [-4.22, 4.87, 28.15], [4.16, 7.3, 27.89], [-1.74, 5.77, 28.69], [-0.58, 3.55, 28.8], [2.01, 4.86, 41.36], [-0.39, 3.67, 41.36], [1.41, 3.06, 39.14], [0.22, 5.46, 39.24], [-0.38, 3.66, 37.06], [2.02, 4.86, 37.06], [0.23, 5.46, 34.88], [1.42, 3.05, 34.92], [2.05, 4.87, 32.69], [-0.38, 3.68, 32.79], [-1.01, 7.85, 30.57], [0.16, 5.56, 30.71], [-0.38, 9.66, 41.36], [-2.78, 8.46, 41.36], [-0.98, 7.85, 39.14], [3.81, 4.26, 39.24], [-2.78, 8.46, 37.06], [-0.38, 9.66, 37.06], [3.8, 4.27, 34.87], [-0.99, 7.86, 34.92], [-0.39, 9.64, 32.71], [-2.8, 8.47, 32.72], [2.71, 6.57, 30.36], [3.91, 4.2, 30.46], [0.82, 1.27, 41.36], [4.41, 6.06, 41.36], [0.21, 11.45, 39.14], [-0.98, 1.86, 39.24], [4.41, 6.06, 37.06], [0.82, 1.27, 37.06], [-0.99, 1.85, 34.88], [0.22, 11.44, 34.92], [0.84, 1.26, 32.76], [4.41, 6.03, 32.75], [-2.23, 4.3, 30.69], [-0.96, 1.84, 30.77], [-1.58, 6.06, 41.36], [-3.98, 4.86, 41.36], [-2.18, 4.26, 39.14], [-3.38, 6.65, 39.24], [-3.98, 4.86, 37.06], [-1.58, 6.06, 37.06], [-3.38, 6.65, 34.89], [-2.17, 4.26, 34.92], [-1.64, 6.07, 32.76], [-4.0, 4.89, 32.69], [1.37, 3.15, 30.63], [-3.41, 6.81, 30.35], [3.21, 8.46, 41.36], [0.81, 7.26, 41.36], [2.61, 6.65, 39.14], [1.42, 9.05, 39.24], [0.82, 7.26, 37.06], [3.22, 8.46, 37.06], [1.42, 9.06, 34.86], [2.61, 6.66, 34.9], [3.2, 8.47, 32.72], [0.81, 7.27, 32.77], [0.27, 11.46, 30.52], [1.39, 8.95, 30.45]], "largest_force_eV_per_A": 0.06}, "notes_on_the_results": {"known_limit": "Against measurements of liquid metals on crystals with a gap, this method's works of separation did worse than predicting no change. They are those of ideal, clean faces, and can be many times the measured ones, above all on diamond, SiC and nitrides. Our DFT code often warns that a k-mesh, which is shifted off Γ, lacks the crystal's symmetry. For 107 bulk crystals with that warning, the HSE06 gaps were within 0.1 eV of VASP's. Its effect on the slabs is untested. ", "warnings": ["Cu₂ZnGeTe₄'s bare levels, and so the dipole, are those of its partly filled plane, and may be far from a real surface's. So may the line-up, where the crystals hardly bond.", "The Fermi level has reached r²SCAN's own conduction band, whose carriers hold it back, so the barriers are less sure. The edges are read just behind the relaxed atoms.", "The joined cell has rearranged, moving an atom of Cu in Cu₂ZnGeTe₄ by 1.5 Å, and another search could end elsewhere.", "Alone, the slab of Cu₂ZnGeTe₄ has rearranged, moving an atom of Cu by 1.8 Å. Its bare levels are that slab's, and the work is measured against it."]}, "run_times": ["structure search with the learned potential PET-MAD and D3 (124 atoms): 250 s on 16 vCPUs (AMD EPYC).", "r²SCAN+rVV10 potentials and edges of a bulk crystal in our DFT code (8 atoms): 10 s on 16 vCPUs (AMD EPYC).", "HSE06 band edges of a bulk crystal in our DFT code (8 atoms): 16 s on 16 vCPUs (AMD EPYC).", "r²SCAN+rVV10 relaxation of a slab in our DFT code, 5 runs (60 to 124 atoms): 43 to 520 s each on 16 vCPUs (Intel Xeon).", "r²SCAN+rVV10 single point of a slab in our DFT code, 5 runs (60 to 124 atoms): 58 to 424 s each on 16 vCPUs (AMD EPYC, Intel Xeon)."]}